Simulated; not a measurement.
{"formula": "Ba4YPt3O12", "space_group": "C2/m", "property": "Bader charges", "method": {"name": "r²SCAN, with Bader's analysis of the density", "program": "our DFT code", "known_error": "In our tests on over 100 crystals, our DFT code's and VASP's mean charges of an element differed by 0.01 e in the median, and by about 0.3 e at most, in perchlorates, where our DFT code's match a calculation with all the electrons."}, "notes": ["Sites are numbered by element in the order of the structure's list, and are given only where an element's atoms differ by 0.05 e or more.", "A Bader charge is not an oxidation state: in a salt it's usually smaller, and in an alloy it also counts how the atoms share the space.", "Our own script averages the atoms' charges, and gives any maximum of the density on a bond between two like atoms of a non-metal or metalloid to those atoms.", "Electrons between the atoms, as in an electride, count as an atom's unless the density has a maximum there.", "The values leave out spin–orbit coupling.", "The remaining notes are on the crystal's structure and ground state.", "Without a U, r²SCAN can turn an insulating oxide or halide with moments into a metal.", "r²SCAN can give a metal moments that are too large, or that the real one lacks, and can choose the wrong order."], "caution": "The crystal's structure or ground state is in some doubt; see the notes after the results.", "values": {"mean_charges_e": {"Ba": 1.62, "Y": 2.19, "Pt": 1.58, "O": -1.12}, "charges_of_unlike_sites_e": {"Pt1": 1.49, "Pt2": 1.63, "O1": -1.19, "O2": -1.04, "O3": -1.21, "O4": -1.03}, "mean_basin_volumes_Å3": {"Ba": 23.5, "Y": 11.7, "Pt": 12.2, "O": 13.3}}, "structure": {"cell": {"a": 10.168, "b": 5.848, "c": 11.058, "beta": 113.29}, "sites": [["Ba", "4i", 0.1308, 0, 0.3726], ["Ba", "4i", 0.2759, 0, 0.8643], ["Y", "2a", 0, 0, 0], ["Pt", "2d", 0, 0.5, 0.5], ["Pt", "4i", 0.4314, 0, 0.2336], ["O", "4i", 0.2361, 0, 0.0958], ["O", "4i", 0.3768, 0, 0.6061], ["O", "8j", 0.0101, 0.2581, 0.8594], ["O", "8j", 0.1128, 0.2773, 0.6452]], "relaxed_in": "r²SCAN", "starting_structure": "a guess, made by putting other elements into another crystal's structure, and relaxing or resizing it with learned potentials"}, "ground_state": {"method": "r²SCAN", "program": "our DFT code", "energy_above_hull_meV_per_atom": 7, "magnetic_order": "ferromagnetic", "kind_of_order_is_decided_in_this_method": false}, "notes_on_the_results": {"notes": ["The remaining notes are on the crystal's structure and ground state.", "The magnetic order is undecided, since a rougher run with opposed spins, which are slight within the atomic spheres, ended near or below parallel spins and wasn't followed up.", "The ground state's Fermi level lies about 0.2 eV below a gap of about 2.3 eV, with 1 hole between them for every 20 atoms. A functional without exact exchange, or a high symmetry, can spread out a carrier that the real crystal traps."]}, "run_times": {"this_property": ["Our DFT code, r²SCAN single point with Bader charges (20 atoms, 324 k-points, spin-polarised): 85 s on 16 vCPUs (AMD EPYC)."]}}